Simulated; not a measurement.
{"material": "P6₃/mmc Ti(0001) on P-6m2 InSe(0001)", "family": "metals on semiconductors and insulators", "design": {"substrate": "InSe P-6m2", "film": "Ti", "fit": 1}, "method": "One abrupt interface between two stoichiometric slabs in vacuum, at 0 K, with the film strained to the substrate. Indices are on the axes of each space group's standard setting. Each crystal was relaxed beforehand in r²SCAN+rVV10 in VASP. The learned potential PET-MAD ranked its faces and endings, and with D3 chose the arrangement, and but for magnetic metals and some other magnets set the film's thinning and inner displacements and each slab's far face, which DFT holds as they are. r²SCAN+rVV10 in our DFT code (PAW, 480 eV, dipole correction) relaxed up to 6 Å on each side of the interface, and the same atoms of each slab alone, for up to three pairs of endings. The values are those of the pair with the highest work of separation less the cost of its two cuts, which is the potential's less what the bare slabs gain in DFT. Band edges are those of the unstrained bulk crystals in HSE06, plus any spin–orbit shift from r²SCAN in VASP, lined up by the atoms' potentials in each slab's middle, and followed to the interface along any field there.", "check_against_measurements": {"summary": "The barriers were compared with published measurements on 249 pairs, whatever face was measured and with a pair's two barriers related by its measured gap, and were 0.45 eV off for electrons and 0.53 for holes (root mean square), with the largest misses on wide gaps. Their differences between two substrates under one metal beat predicting none, though for electrons only narrowly without the gaps of over 5 eV, but those between two metals on one substrate didn't: they were 0.44 eV off against 0.38, though 70% of those measured at 0.2 eV or more had the right sign. The works were compared with those of 62 pairs, mostly from liquid drops on ceramics or glass and then raised by 28% (the median by which the solid metals' calculated surface energies exceed their liquids' measured surface tensions), and were 0.76 J/m² too high on average, most of all on nitrides, SiC and diamond, and their differences were worse than predicting none (1.04 against 0.54 J/m²). The dipole is unchecked. Where two metals' barriers were calculated to differ by 0.65 eV or more, the measured difference was typically a third of that, so a ranking of metals is the calculation's, and may not hold in real contacts. The 25 electron barriers that were calculated at 0.6 eV or less, with 1.5 eV or more for holes, were 0.5 eV too low on average. About a fifth of the library was added after this comparison: most of its magnets, ordered alloys and semimetals, every crystal of over 24 atoms, and those with Pr, Nd or a noble gas. Eleven electron barriers with those metals, seven of them Cr's, were then 0.77 eV off, or 0.43 without Cr on BN, which was 2.2 eV too low. Three more were stopped unfinished.", "properties": {"electron barrier": {"bar": "missed, with an error in a change of substrate of 0.63 eV, against a bar of 0.40 and 1.31 for predicting no change", "least_change_taken_as_resolved": "0.65 eV"}, "hole barrier": {"bar": "missed, with an error in a change of substrate of 0.80 eV, against a bar of 0.40 and 1.71 for predicting no change", "least_change_taken_as_resolved": "0.8 eV"}}, "failed": {"a barrier's change between two metals on one substrate": "an error of 0.44 eV, against a bar of 0.40 and 0.38 for predicting no change", "work of separation": "an error in a change of 1.04 J/m², against a bar of 0.45 and 0.54 for predicting no change"}}, "known_limit": "Against measurements of liquid metals on crystals with a gap, this method's works of separation did worse than predicting no change. They are those of ideal, clean faces, and can be many times the measured ones, above all on diamond, SiC and nitrides.", "warnings": ["Nothing tests how far the two crystals would react in time, or whether this interface could be grown. Other faces, endings or oxygen contents can give very different values."], "caution": "Some of these results are doubtful; see the notes after them.", "substrate": {"formula": "InSe", "space_group": "P-6m2", "lattice_lengths_A": [4.026, 4.026, 16.891], "face": "(0001)", "cells_in_the_ending": 1, "outer_planes_before_relaxing": "Se, In at 1.3 Å", "on_the_relaxed_bare_face": "each element's outermost atom lies at a depth of 0.0 Å for Se and 1.3 Å for In", "hse06_gap_eV": 1.1, "r2scan_rvv10_gap_without_spin_orbit_coupling_eV": 0.79, "spin_orbit_coupling_included": true, "bare_ionisation_energy_eV": 5.66, "bare_electron_affinity_eV": 4.56}, "film": {"formula": "Ti", "space_group": "P6_3/mmc", "lattice_lengths_A": [2.93, 2.93, 4.638], "face": "(0001)", "cells_in_the_ending": 1, "outer_planes_before_relaxing": "Ti, Ti at 2.3 Å", "note": "The lattice lengths are the unstrained crystal's, and the bare levels the strained film's.", "bare_work_function_eV": 4.49}, "fit": "7 cells of Ti(0001) on 4 of InSe(0001), with [41-50] along [11-20], in 56.1 Å² and 99 atoms; the film is strained by +3.9% and +3.9% in the plane and −2.6% along its normal", "values": {"electron_barrier_eV": 0.64, "hole_barrier_eV": 0.46, "work_of_separation_J_per_m2": 2.24, "shortest_distance_across_A": 2.48, "interface_dipole_eV": -0.7}, "standard_errors": {}, "definitions": {"electron_barrier_eV": "The substrate's conduction edge less the Fermi level.", "hole_barrier_eV": "The Fermi level less the substrate's valence edge.", "work_of_separation_J_per_m2": "The energy to part the interface into two relaxed slabs, with the film still strained.", "shortest_distance_across_A": "The shortest distance between an atom of the substrate and one of the film.", "interface_dipole_eV": "How far joining raises the film's levels against the substrate's, from where a common vacuum level puts them."}, "search": ["the learned potential PET-MAD, with D3's dispersion, relaxed 32 placings, and has a work of separation of 2.57 J/m² for this one", "InSe ends, before relaxing and in one cell of its face, in Se, In at 1.3 Å", "Ti ends, before relaxing and in one cell of its face, in Ti, Ti at 2.3 Å"], "other_endings": [], "bonding": "shortest distance across 2.48 Å (Ti–Se, the film's atom first); contacts within 1.17 times their covalent radii and 0.7 Å of both atoms' shortest: Ti–Se 24.9 per nm² at 2.48–2.71 Å, Ti–In 8.9 per nm² at 2.87–3.24 Å", "structure": {"cell_A": [[8.052, 0.0, 0.0], [-4.026, 6.973, 0.0], [0.0, 0.0, 56.0]], "symbols": "Se In In Se Se In In Se Se In In Se Se In In Se Se In In Se Se In In Se Se In In Se Se In In Se Se In In Se Se In In Se Se In In Se Se In In Se Se In In Se Se In In Se Se In In Se Se In In Se Ti Ti Ti Ti Ti Ti Ti Ti Ti Ti Ti Ti Ti Ti Ti Ti Ti Ti Ti Ti Ti Ti Ti Ti Ti Ti Ti Ti Ti Ti Ti Ti Ti Ti Ti", "substrate_atoms": 64, "positions_from_the_learned_potential_A": [[0.0, 0.01, 7.44], [0.0, 2.33, 8.71], [0.0, 2.32, 11.5], [0.0, 0.0, 12.77], [2.01, 1.16, 15.89], [0.0, 0.0, 17.16], [0.0, 0.0, 19.94], [2.01, 1.16, 21.21], [0.0, 0.0, 24.33], [0.0, 2.32, 25.6], [0.0, 2.32, 28.39], [0.0, 0.0, 29.66], [2.01, 1.16, 32.78], [-4.02, 6.97, 34.02], [7.51, 0.32, 36.76], [2.05, 0.92, 37.71], [-2.01, 3.49, 7.44], [-2.01, 5.82, 8.71], [-2.01, 5.81, 11.5], [-2.01, 3.49, 12.77], [0.0, 4.65, 15.89], [-2.01, 3.49, 17.16], [-2.01, 3.49, 19.94], [0.0, 4.65, 21.21], [-2.01, 3.49, 24.33], [-2.01, 5.81, 25.6], [-2.01, 5.81, 28.39], [-2.01, 3.49, 29.66], [0.0, 4.65, 32.78], [6.01, 3.43, 34.14], [4.83, 1.79, 36.66], [-0.84, 3.15, 38.28], [4.03, 0.01, 7.44], [4.03, 2.33, 8.71], [4.03, 2.32, 11.5], [4.03, -0.0, 12.77], [6.04, 1.16, 15.89], [4.03, -0.0, 17.16], [4.03, -0.0, 19.94], [6.04, 1.16, 21.21], [4.03, -0.0, 24.33], [4.03, 2.32, 25.6], [4.03, 2.32, 28.39], [4.03, -0.0, 29.66], [6.04, 1.16, 32.78], [4.06, 0.04, 34.12], [-1.17, 5.33, 36.24], [0.83, 6.09, 38.4], [2.02, 3.49, 7.44], [2.02, 5.82, 8.71], [2.01, 5.81, 11.5], [2.01, 3.49, 12.77], [4.03, 4.65, 15.89], [2.01, 3.49, 17.16], [2.01, 3.49, 19.94], [4.03, 4.65, 21.21], [2.01, 3.49, 24.33], [2.01, 5.81, 25.6], [2.01, 5.81, 28.39], [2.01, 3.49, 29.66], [4.03, 4.65, 32.78], [1.99, 3.5, 34.02], [1.74, 3.62, 36.89], [4.2, 4.74, 37.65], [4.39, 3.61, 48.56], [6.12, 3.29, 46.45], [4.39, 3.62, 44.15], [6.12, 3.02, 41.97], [4.94, 3.36, 39.61], [1.51, 2.62, 48.56], [3.24, 2.29, 46.45], [1.51, 2.62, 44.15], [3.2, 2.49, 41.86], [1.19, 2.48, 39.69], [3.81, 0.62, 48.56], [5.54, 0.3, 46.45], [3.81, 0.63, 44.15], [5.47, 0.1, 41.85], [3.66, 0.86, 39.71], [6.69, 1.62, 48.56], [0.36, 1.29, 46.45], [6.69, 1.63, 44.15], [0.28, 1.16, 41.86], [6.51, 0.97, 39.39], [-3.09, 6.6, 48.56], [-1.36, 6.27, 46.45], [-3.09, 6.61, 44.15], [-1.44, 6.52, 41.96], [-3.15, 6.46, 39.5], [-0.79, 4.61, 48.56], [0.94, 4.28, 46.45], [-0.79, 4.61, 44.15], [1.01, 4.15, 42.02], [-0.67, 4.82, 40.13], [2.09, 5.6, 48.56], [3.82, 5.28, 46.45], [2.09, 5.61, 44.15], [4.09, 5.2, 41.85], [2.46, 4.76, 39.69]], "relaxed_positions_A": [[0.0, 0.01, 7.44], [0.0, 2.33, 8.71], [0.0, 2.32, 11.5], [0.0, 0.0, 12.77], [2.01, 1.16, 15.89], [0.0, 0.0, 17.16], [0.0, 0.0, 19.94], [2.01, 1.16, 21.21], [0.0, 0.0, 24.33], [0.0, 2.32, 25.6], [0.0, 2.32, 28.39], [0.0, 0.0, 29.66], [2.01, 1.16, 32.78], [-4.02, 6.97, 34.0], [7.54, 0.28, 36.74], [2.08, 0.87, 37.7], [-2.01, 3.49, 7.44], [-2.01, 5.82, 8.71], [-2.01, 5.81, 11.5], [-2.01, 3.49, 12.77], [0.0, 4.65, 15.89], [-2.01, 3.49, 17.16], [-2.01, 3.49, 19.94], [0.0, 4.65, 21.21], [-2.01, 3.49, 24.33], [-2.01, 5.81, 25.6], [-2.01, 5.81, 28.39], [-2.01, 3.49, 29.66], [0.0, 4.65, 32.78], [6.0, 3.42, 34.14], [4.87, 1.74, 36.73], [-0.81, 3.11, 38.28], [4.03, 0.01, 7.44], [4.03, 2.33, 8.71], [4.03, 2.32, 11.5], [4.03, 0.0, 12.77], [6.04, 1.16, 15.89], [4.03, 0.0, 17.16], [4.03, 0.0, 19.94], [6.04, 1.16, 21.21], [4.03, 0.0, 24.33], [4.03, 2.32, 25.6], [4.03, 2.32, 28.39], [4.03, 0.0, 29.66], [6.04, 1.16, 32.78], [4.05, 0.06, 34.13], [-1.19, 5.32, 36.23], [0.82, 6.05, 38.3], [2.02, 3.49, 7.44], [2.02, 5.82, 8.71], [2.01, 5.81, 11.5], [2.01, 3.49, 12.77], [4.03, 4.65, 15.89], [2.01, 3.49, 17.16], [2.01, 3.49, 19.94], [4.03, 4.65, 21.21], [2.01, 3.49, 24.33], [2.01, 5.81, 25.6], [2.01, 5.81, 28.39], [2.01, 3.49, 29.66], [4.03, 4.65, 32.78], [1.98, 3.5, 34.02], [1.8, 3.55, 36.9], [4.25, 4.71, 37.6], [4.39, 3.63, 48.56], [6.12, 3.31, 46.45], [4.39, 3.64, 44.15], [6.1, 3.15, 41.99], [4.94, 3.31, 39.59], [1.51, 2.64, 48.56], [3.24, 2.31, 46.45], [1.51, 2.64, 44.15], [3.18, 2.51, 41.86], [1.23, 2.5, 39.69], [3.81, 0.64, 48.56], [5.54, 0.32, 46.45], [3.81, 0.65, 44.15], [5.5, 0.29, 41.88], [3.71, 0.82, 39.74], [6.69, 1.64, 48.56], [0.36, 1.31, 46.45], [6.69, 1.65, 44.15], [0.26, 1.25, 41.88], [6.52, 0.89, 39.34], [-3.09, 6.62, 48.56], [-1.36, 6.29, 46.45], [-3.09, 6.63, 44.15], [-1.44, 6.53, 41.97], [-3.14, 6.43, 39.55], [-0.79, 4.63, 48.56], [0.94, 4.3, 46.45], [-0.79, 4.63, 44.15], [1.01, 4.25, 42.01], [-0.73, 4.85, 40.09], [2.09, 5.62, 48.56], [3.82, 5.3, 46.45], [2.09, 5.63, 44.15], [4.0, 5.27, 41.85], [2.47, 4.75, 39.63]], "largest_force_eV_per_A": 0.075}, "notes_on_the_results": {"warnings": ["The joined cell has rearranged, moving an atom of Se in InSe by 2.4 Å, and another search could end elsewhere."]}, "run_times": ["structure search with the learned potential PET-MAD and D3 (99 atoms): 101 s on 16 vCPUs (Intel Xeon).", "r²SCAN+rVV10 potentials and edges of a bulk crystal in our DFT code (8 atoms): 7 s on 16 vCPUs (AMD EPYC).", "HSE06 band edges of a bulk crystal in our DFT code (8 atoms): 10 s on 16 vCPUs (AMD EPYC).", "r²SCAN+rVV10 relaxation of a slab in our DFT code, 3 runs (35 to 99 atoms): 28 to 405 s each on 16 vCPUs (AMD EPYC).", "r²SCAN+rVV10 single point of a slab in our DFT code (99 atoms): 307 s on 60 vCPUs (AMD EPYC).", "r²SCAN+rVV10 single point of a slab in our DFT code, 2 runs (35 to 64 atoms): 49 to 149 s each on 16 vCPUs (AMD EPYC)."]}